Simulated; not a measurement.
{"material": "Pnma NiGe(001) on P6₃/mmc MoSe₂(0001)", "family": "metals on semiconductors and insulators", "design": {"substrate": "MoSe2", "film": "NiGe", "fit": 1}, "method": "One abrupt interface between two stoichiometric slabs in vacuum, at 0 K, with the film strained to the substrate. Indices are on the axes of each space group's standard setting. Each crystal was relaxed beforehand in r²SCAN+rVV10 in VASP. The learned potential PET-MAD ranked its faces and endings, and with D3 chose the arrangement, and but for magnetic metals and some other magnets set the film's thinning and inner displacements and each slab's far face, which DFT holds as they are. r²SCAN+rVV10 in our DFT code (PAW, 480 eV, dipole correction) relaxed up to 6 Å on each side of the interface, and the same atoms of each slab alone, for up to three pairs of endings. The values are those of the pair with the highest work of separation less the cost of its two cuts, which is the potential's less what the bare slabs gain in DFT. Band edges are those of the unstrained bulk crystals in HSE06, plus any spin–orbit shift from r²SCAN in VASP, lined up by the atoms' potentials in each slab's middle, and followed to the interface along any field there.", "check_against_measurements": {"summary": "The barriers were compared with published measurements on 249 pairs, whatever face was measured and with a pair's two barriers related by its measured gap, and were 0.45 eV off for electrons and 0.53 for holes (root mean square), with the largest misses on wide gaps. Their differences between two substrates under one metal beat predicting none, though for electrons only narrowly without the gaps of over 5 eV, but those between two metals on one substrate didn't: they were 0.44 eV off against 0.38, though 70% of those measured at 0.2 eV or more had the right sign. The works were compared with those of 62 pairs, mostly from liquid drops on ceramics or glass and then raised by 28% (the median by which the solid metals' calculated surface energies exceed their liquids' measured surface tensions), and were 0.76 J/m² too high on average, most of all on nitrides, SiC and diamond, and their differences were worse than predicting none (1.04 against 0.54 J/m²). The dipole is unchecked. Where two metals' barriers were calculated to differ by 0.65 eV or more, the measured difference was typically a third of that, so a ranking of metals is the calculation's, and may not hold in real contacts. The 25 electron barriers that were calculated at 0.6 eV or less, with 1.5 eV or more for holes, were 0.5 eV too low on average. About a fifth of the library was added after this comparison: most of its magnets, ordered alloys and semimetals, every crystal of over 24 atoms, and those with Pr, Nd or a noble gas. Eleven electron barriers with those metals, seven of them Cr's, were then 0.77 eV off, or 0.43 without Cr on BN, which was 2.2 eV too low. Three more were stopped unfinished.", "properties": {"electron barrier": {"bar": "missed, with an error in a change of substrate of 0.63 eV, against a bar of 0.40 and 1.31 for predicting no change", "least_change_taken_as_resolved": "0.65 eV"}, "hole barrier": {"bar": "missed, with an error in a change of substrate of 0.80 eV, against a bar of 0.40 and 1.71 for predicting no change", "least_change_taken_as_resolved": "0.8 eV"}}, "failed": {"a barrier's change between two metals on one substrate": "an error of 0.44 eV, against a bar of 0.40 and 0.38 for predicting no change", "work of separation": "an error in a change of 1.04 J/m², against a bar of 0.45 and 0.54 for predicting no change"}}, "known_limit": "Against measurements of liquid metals on crystals with a gap, this method's works of separation did worse than predicting no change. They are those of ideal, clean faces, and can be many times the measured ones, above all on diamond, SiC and nitrides.", "warnings": ["Nothing tests how far the two crystals would react in time, or whether this interface could be grown. Other faces, endings or oxygen contents can give very different values."], "substrate": {"formula": "MoSe2", "space_group": "P6_3/mmc", "lattice_lengths_A": [3.31, 3.31, 13.126], "face": "(0001)", "cells_in_the_ending": 1, "outer_planes_before_relaxing": "Se, Mo at 1.7 Å", "on_the_relaxed_bare_face": "each element's outermost atom lies at a depth of 0.0 Å for Se and 1.7 Å for Mo", "hse06_gap_eV": 1.4, "r2scan_rvv10_gap_without_spin_orbit_coupling_eV": 1.0, "spin_orbit_coupling_included": true, "bare_ionisation_energy_eV": 5.4, "bare_electron_affinity_eV": 4.0}, "film": {"formula": "NiGe", "space_group": "Pnma", "lattice_lengths_A": [5.315, 3.426, 5.777], "face": "(001)", "cells_in_the_ending": 1, "outer_planes_before_relaxing": "Ge, Ni at 0.6 Å, Ni at 1.3 Å, Ge at 1.9 Å", "on_the_relaxed_bare_face": "each element's outermost atom lies at a depth of 0.0 Å for Ge and 0.8 Å for Ni", "note": "The lattice lengths are the unstrained crystal's, and the bare levels the strained film's.", "bare_work_function_eV": 4.55}, "fit": "5 cells of NiGe(001) on 10 of MoSe₂(0001), with [1-20] along [5-4-10], in 94.9 Å² and 200 atoms; the film is strained by +3.3% and +0.9% in the plane and −2.5% along its normal", "values": {"electron_barrier_eV": 0.43, "hole_barrier_eV": 0.98, "work_of_separation_J_per_m2": 0.47, "shortest_distance_across_A": 2.61, "interface_dipole_eV": 0.12}, "standard_errors": {}, "definitions": {"electron_barrier_eV": "The substrate's conduction edge less the Fermi level.", "hole_barrier_eV": "The Fermi level less the substrate's valence edge.", "work_of_separation_J_per_m2": "The energy to part the interface into two relaxed slabs, with the film still strained.", "shortest_distance_across_A": "The shortest distance between an atom of the substrate and one of the film.", "interface_dipole_eV": "How far joining raises the film's levels against the substrate's, from where a common vacuum level puts them."}, "search": ["the learned potential PET-MAD, with D3's dispersion, relaxed 32 placings, and has a work of separation of 0.69 J/m² for this one", "MoSe₂ ends, before relaxing and in one cell of its face, in Se, Mo at 1.7 Å", "NiGe ends, before relaxing and in one cell of its face, in Ge, Ni at 0.6 Å, Ni at 1.3 Å, Ge at 1.9 Å"], "other_endings": [], "bonding": "shortest distance across 2.61 Å (Ge–Se, the film's atom first); contacts within 1.17 times their covalent radii and 0.7 Å of both atoms' shortest: Ge–Se 2.1 per nm² at 2.61–2.69 Å, Ni–Se 1.1 per nm² at 2.72 Å", "structure": {"cell_A": [[-1.655, 8.6, 0.0], [-9.93, -5.733, 0.0], [0.0, 0.0, 50.4]], "symbols": "Se Mo Se Se Mo Se Se Mo Se Se Mo Se Se Mo Se Se Mo Se Se Mo Se Se Mo Se Se Mo Se Se Mo Se Se Mo Se Se Mo Se Se Mo Se Se Mo Se Se Mo Se Se Mo Se Se Mo Se Se Mo Se Se Mo Se Se Mo Se Se Mo Se Se Mo Se Se Mo Se Se Mo Se Se Mo Se Se Mo Se Se Mo Se Se Mo Se Se Mo Se Se Mo Se Se Mo Se Se Mo Se Se Mo Se Se Mo Se Se Mo Se Se Mo Se Se Mo Se Se Mo Se Se Mo Se Se Mo Se Ge Ni Ni Ge Ge Ni Ni Ge Ge Ni Ni Ge Ge Ni Ni Ge Ge Ni Ni Ge Ge Ni Ni Ge Ge Ni Ni Ge Ge Ni Ni Ge Ge Ni Ni Ge Ge Ni Ni Ge Ge Ni Ni Ge Ge Ni Ni Ge Ge Ni Ni Ge Ge Ni Ni Ge Ge Ni Ni Ge Ge Ni Ni Ge Ge Ni Ni Ge Ge Ni Ni Ge Ge Ni Ni Ge Ge Ni Ni Ge", "substrate_atoms": 120, "positions_from_the_learned_potential_A": [[-6.62, -1.91, 7.55], [-8.27, -0.96, 9.2], [-6.62, -1.91, 10.85], [-8.27, -0.96, 14.14], [-6.62, -1.91, 15.8], [-8.27, -0.96, 17.46], [-6.62, -1.91, 20.7], [-8.27, -0.96, 22.36], [-6.62, -1.91, 24.02], [-8.29, -0.95, 27.23], [-6.64, -1.93, 28.86], [-8.26, -0.93, 30.53], [-8.27, 0.96, 7.55], [-9.93, 1.91, 9.2], [-8.27, 0.95, 10.85], [-9.93, 1.91, 14.14], [-8.27, 0.96, 15.8], [-9.93, 1.91, 17.46], [-8.27, 0.96, 20.7], [-9.93, 1.91, 22.36], [-8.27, 0.96, 24.02], [-9.94, 1.91, 27.24], [-8.25, 0.97, 28.87], [-9.93, 1.94, 30.51], [-4.96, 6.69, 7.55], [-4.96, -0.96, 9.2], [-4.96, 6.69, 10.85], [-4.96, -0.96, 14.14], [-3.31, -1.91, 15.8], [-4.96, -0.96, 17.46], [-3.31, -1.91, 20.7], [-4.96, -0.96, 22.36], [-3.31, -1.91, 24.02], [-4.95, -0.96, 27.22], [-4.93, 6.69, 28.88], [-4.97, -0.97, 30.44], [-4.96, 0.96, 7.55], [-6.62, 1.91, 9.2], [-4.96, 0.95, 10.85], [-6.62, 1.91, 14.14], [-4.96, 0.96, 15.8], [-6.62, 1.91, 17.46], [-4.96, 0.96, 20.7], [-6.62, 1.91, 22.36], [-4.96, 0.96, 24.02], [-6.61, 1.91, 27.2], [-4.95, 0.97, 28.86], [-6.59, 1.91, 30.53], [-6.62, 3.82, 7.55], [-8.27, 4.78, 9.2], [-6.62, 3.82, 10.85], [-8.27, 4.78, 14.14], [-6.62, 3.82, 15.8], [-8.27, 4.78, 17.46], [-6.62, 3.82, 20.7], [-8.27, 4.78, 22.36], [-6.62, 3.82, 24.02], [-8.27, 4.77, 27.2], [-6.62, 3.81, 28.87], [-8.26, 4.76, 30.54], [-1.65, 0.96, 7.55], [-3.31, 1.91, 9.2], [-1.65, 0.95, 10.85], [-3.31, 1.91, 14.14], [-1.66, 0.96, 15.8], [-3.31, 1.91, 17.46], [-1.66, 0.96, 20.7], [-3.31, 1.91, 22.36], [-1.66, 0.96, 24.02], [-3.28, 1.92, 27.25], [-1.63, 0.96, 28.92], [-3.29, 1.9, 30.55], [-3.31, 3.82, 7.55], [-4.96, 4.78, 9.2], [-3.31, 3.82, 10.85], [-4.96, 4.78, 14.14], [-3.31, 3.82, 15.8], [-4.96, 4.78, 17.46], [-3.31, 3.82, 20.7], [-4.96, 4.78, 22.36], [-3.31, 3.82, 24.02], [-4.93, 4.76, 27.24], [-3.27, 3.82, 28.92], [-4.96, 4.76, 30.48], [-9.93, 3.82, 7.55], [-9.93, -3.82, 9.2], [-9.93, 3.82, 10.85], [-9.93, -3.82, 14.14], [-8.27, -4.78, 15.8], [-9.93, -3.82, 17.46], [-8.27, -4.78, 20.7], [-9.93, -3.82, 22.36], [-8.27, -4.78, 24.02], [-9.93, -3.8, 27.25], [-8.26, -4.76, 28.88], [-9.88, -3.79, 30.55], [-9.93, -1.91, 7.55], [-1.65, 4.78, 9.2], [-9.93, -1.91, 10.85], [-1.66, 4.78, 14.14], [-9.93, -1.91, 15.8], [-1.66, 4.78, 17.46], [-9.93, -1.91, 20.7], [-1.66, 4.78, 22.36], [-9.93, -1.91, 24.02], [-1.65, 4.8, 27.26], [-9.93, -1.88, 28.92], [-1.65, 4.8, 30.62], [-1.65, 6.69, 7.55], [-3.31, 7.64, 9.2], [-1.65, 6.69, 10.85], [-3.31, 7.64, 14.14], [-1.66, 6.69, 15.8], [-3.31, 7.64, 17.46], [-1.66, 6.69, 20.7], [-3.31, 7.64, 22.36], [-1.66, 6.69, 24.02], [-1.64, -0.94, 27.24], [-1.68, 6.7, 28.92], [-1.68, -0.95, 30.59], [-10.71, 0.37, 42.85], [-3.1, 6.15, 42.37], [-11.27, 2.35, 41.8], [-8.88, 2.39, 41.36], [-2.47, 6.83, 40.17], [-9.99, 1.14, 39.69], [-8.19, 3.12, 39.03], [-10.62, 3.06, 38.45], [-10.68, 0.35, 37.42], [-3.18, 6.05, 36.85], [-11.32, 2.28, 36.22], [-8.91, 2.33, 35.73], [-2.47, 6.74, 34.56], [-10.06, 1.03, 34.18], [-8.27, 2.97, 33.51], [-10.63, 2.95, 33.07], [-7.07, 4.39, 42.85], [-7.74, -4.17, 42.37], [-5.98, -2.24, 41.8], [-5.23, 6.4, 41.36], [-7.1, -3.49, 40.17], [-6.35, 5.16, 39.69], [-2.9, -1.46, 39.03], [-5.32, -1.52, 38.45], [-7.07, 4.4, 37.44], [-7.83, -4.27, 36.84], [-6.03, -2.29, 36.21], [-5.25, 6.41, 35.71], [-7.18, -3.6, 34.54], [-6.47, 5.28, 34.08], [-2.85, -1.51, 33.5], [-5.14, -1.28, 33.02], [-1.77, -0.2, 42.85], [-4.1, -0.16, 42.37], [-2.34, 1.77, 41.8], [-9.87, -3.92, 41.36], [-3.46, 0.52, 40.17], [-1.05, 0.57, 39.69], [-9.18, -3.18, 39.03], [-1.68, 2.49, 38.45], [-1.76, -0.19, 37.42], [-4.17, -0.23, 36.85], [-2.39, 1.74, 36.19], [-9.9, -3.97, 35.67], [-3.54, 0.52, 34.5], [-1.12, 0.48, 34.1], [-9.31, -3.35, 33.4], [-1.78, 2.42, 33.06], [-8.06, -1.92, 42.85], [-10.39, -1.88, 42.37], [-8.63, 0.05, 41.8], [-6.23, 0.09, 41.36], [-9.75, -1.2, 40.17], [-7.34, -1.15, 39.69], [-5.54, 0.83, 39.03], [-7.97, 0.77, 38.45], [-8.05, -1.93, 37.43], [-10.46, -1.99, 36.82], [-8.65, -0.05, 36.17], [-6.25, 0.07, 35.73], [-9.74, -1.31, 34.46], [-7.22, -1.29, 34.09], [-5.74, 0.91, 33.54], [-8.04, 0.63, 33.15], [-4.42, 2.09, 42.85], [-6.74, 2.13, 42.37], [-4.99, 4.07, 41.8], [-2.59, 4.11, 41.36], [-6.11, 2.81, 40.17], [-3.7, 2.86, 39.69], [-1.9, 4.84, 39.03], [-4.33, 4.78, 38.45], [-4.41, 2.12, 37.42], [-6.83, 2.06, 36.86], [-5.03, 4.07, 36.22], [-2.58, 4.1, 35.65], [-6.19, 2.94, 34.56], [-3.81, 2.85, 34.13], [-1.96, 4.74, 33.34], [-4.38, 4.81, 33.07]], "relaxed_positions_A": [[-6.62, -1.91, 7.55], [-8.27, -0.96, 9.2], [-6.62, -1.91, 10.85], [-8.27, -0.96, 14.14], [-6.62, -1.91, 15.8], [-8.27, -0.96, 17.46], [-6.62, -1.91, 20.7], [-8.27, -0.96, 22.36], [-6.62, -1.91, 24.02], [-8.28, -0.96, 27.2], [-6.62, -1.94, 28.84], [-8.25, -0.94, 30.52], [-8.27, 0.96, 7.55], [-9.93, 1.91, 9.2], [-8.27, 0.95, 10.85], [-9.93, 1.91, 14.14], [-8.27, 0.96, 15.8], [-9.93, 1.91, 17.46], [-8.27, 0.96, 20.7], [-9.93, 1.91, 22.36], [-8.27, 0.96, 24.02], [-9.93, 1.9, 27.22], [-8.23, 0.95, 28.84], [-9.9, 1.93, 30.51], [-4.96, 6.69, 7.55], [-4.96, -0.96, 9.2], [-4.96, 6.69, 10.85], [-4.96, -0.96, 14.14], [-3.31, -1.91, 15.8], [-4.96, -0.96, 17.46], [-3.31, -1.91, 20.7], [-4.96, -0.96, 22.36], [-3.31, -1.91, 24.02], [-4.94, -0.96, 27.21], [-4.92, 6.69, 28.87], [-4.96, -0.96, 30.44], [-4.96, 0.96, 7.55], [-6.62, 1.91, 9.2], [-4.96, 0.95, 10.85], [-6.62, 1.91, 14.14], [-4.96, 0.96, 15.8], [-6.62, 1.91, 17.46], [-4.96, 0.96, 20.7], [-6.62, 1.91, 22.36], [-4.96, 0.96, 24.02], [-6.59, 1.91, 27.18], [-4.95, 0.97, 28.84], [-6.59, 1.91, 30.52], [-6.62, 3.82, 7.55], [-8.27, 4.78, 9.2], [-6.62, 3.82, 10.85], [-8.27, 4.78, 14.14], [-6.62, 3.82, 15.8], [-8.27, 4.78, 17.46], [-6.62, 3.82, 20.7], [-8.27, 4.78, 22.36], [-6.62, 3.82, 24.02], [-8.26, 4.76, 27.18], [-6.61, 3.81, 28.85], [-8.26, 4.76, 30.53], [-1.65, 0.96, 7.55], [-3.31, 1.91, 9.2], [-1.65, 0.95, 10.85], [-3.31, 1.91, 14.14], [-1.66, 0.96, 15.8], [-3.31, 1.91, 17.46], [-1.66, 0.96, 20.7], [-3.31, 1.91, 22.36], [-1.66, 0.96, 24.02], [-3.26, 1.92, 27.23], [-1.62, 0.95, 28.91], [-3.28, 1.89, 30.55], [-3.31, 3.82, 7.55], [-4.96, 4.78, 9.2], [-3.31, 3.82, 10.85], [-4.96, 4.78, 14.14], [-3.31, 3.82, 15.8], [-4.96, 4.78, 17.46], [-3.31, 3.82, 20.7], [-4.96, 4.78, 22.36], [-3.31, 3.82, 24.02], [-4.92, 4.76, 27.23], [-3.26, 3.81, 28.91], [-4.95, 4.76, 30.5], [-9.93, 3.82, 7.55], [-9.93, -3.82, 9.2], [-9.93, 3.82, 10.85], [-9.93, -3.82, 14.14], [-8.27, -4.78, 15.8], [-9.93, -3.82, 17.46], [-8.27, -4.78, 20.7], [-9.93, -3.82, 22.36], [-8.27, -4.78, 24.02], [-9.92, -3.8, 27.24], [-8.24, -4.77, 28.85], [-9.86, -3.79, 30.55], [-9.93, -1.91, 7.55], [-1.65, 4.78, 9.2], [-9.93, -1.91, 10.85], [-1.66, 4.78, 14.14], [-9.93, -1.91, 15.8], [-1.66, 4.78, 17.46], [-9.93, -1.91, 20.7], [-1.66, 4.78, 22.36], [-9.93, -1.91, 24.02], [-1.64, 4.79, 27.25], [-9.92, -1.88, 28.89], [-1.64, 4.79, 30.63], [-1.65, 6.69, 7.55], [-3.31, 7.64, 9.2], [-1.65, 6.69, 10.85], [-3.31, 7.64, 14.14], [-1.66, 6.69, 15.8], [-3.31, 7.64, 17.46], [-1.66, 6.69, 20.7], [-3.31, 7.64, 22.36], [-1.66, 6.69, 24.02], [-1.62, -0.95, 27.23], [-1.66, 6.69, 28.91], [-1.65, -0.96, 30.59], [-10.71, 0.4, 42.87], [-3.11, 6.17, 42.39], [-11.28, 2.37, 41.82], [-8.88, 2.41, 41.38], [-2.47, 6.85, 40.19], [-9.99, 1.17, 39.71], [-8.19, 3.15, 39.05], [-10.62, 3.09, 38.47], [-10.66, 0.36, 37.44], [-3.18, 6.05, 36.87], [-11.32, 2.28, 36.24], [-8.9, 2.35, 35.78], [-2.47, 6.7, 34.56], [-10.08, 1.05, 34.27], [-8.26, 2.92, 33.57], [-10.66, 2.93, 33.11], [-7.07, 4.41, 42.87], [-7.74, -4.15, 42.39], [-5.98, -2.21, 41.82], [-5.24, 6.42, 41.38], [-7.11, -3.47, 40.19], [-6.35, 5.18, 39.71], [-2.9, -1.44, 39.05], [-5.32, -1.5, 38.47], [-7.05, 4.42, 37.47], [-7.84, -4.26, 36.87], [-6.04, -2.29, 36.24], [-5.26, 6.42, 35.76], [-7.22, -3.62, 34.55], [-6.54, 5.34, 34.11], [-2.86, -1.5, 33.58], [-5.12, -1.23, 33.04], [-1.78, -0.17, 42.87], [-4.1, -0.13, 42.39], [-2.34, 1.8, 41.82], [-9.87, -3.9, 41.38], [-3.47, 0.55, 40.19], [-1.06, 0.6, 39.71], [-9.19, -3.16, 39.05], [-1.68, 2.52, 38.47], [-1.75, -0.17, 37.44], [-4.18, -0.21, 36.87], [-2.39, 1.75, 36.22], [-9.9, -3.97, 35.71], [-3.57, 0.54, 34.51], [-1.14, 0.45, 34.19], [-9.37, -3.36, 33.46], [-1.85, 2.34, 33.1], [-8.06, -1.89, 42.87], [-10.39, -1.85, 42.39], [-8.63, 0.08, 41.82], [-6.23, 0.12, 41.38], [-9.76, -1.17, 40.19], [-7.35, -1.12, 39.71], [-5.55, 0.86, 39.05], [-7.97, 0.8, 38.47], [-8.04, -1.91, 37.46], [-10.44, -1.99, 36.85], [-8.64, -0.04, 36.18], [-6.25, 0.07, 35.76], [-9.72, -1.29, 34.45], [-7.18, -1.31, 34.12], [-5.81, 0.95, 33.6], [-8.12, 0.56, 33.14], [-4.42, 2.12, 42.87], [-6.75, 2.16, 42.39], [-4.99, 4.09, 41.82], [-2.59, 4.13, 41.38], [-6.11, 2.84, 40.19], [-3.71, 2.89, 39.71], [-1.91, 4.87, 39.05], [-4.33, 4.81, 38.47], [-4.4, 2.15, 37.45], [-6.82, 2.06, 36.88], [-5.04, 4.09, 36.25], [-2.56, 4.11, 35.68], [-6.18, 3.01, 34.54], [-3.82, 2.86, 34.22], [-1.96, 4.69, 33.33], [-4.42, 4.8, 33.14]], "largest_force_eV_per_A": 0.05}, "run_times": ["structure search with the learned potential PET-MAD and D3 (200 atoms): 210 s on 16 vCPUs (AMD EPYC).", "r²SCAN+rVV10 potentials and edges of a bulk crystal in our DFT code (6 atoms): 5 s on 16 vCPUs (AMD EPYC).", "HSE06 band edges of a bulk crystal in our DFT code (6 atoms): 9 s on 16 vCPUs (AMD EPYC).", "r²SCAN+rVV10 relaxation of a slab in our DFT code, 3 runs (80 to 200 atoms): 186 to 1,048 s each on 16 vCPUs (AMD EPYC, Intel Xeon).", "r²SCAN+rVV10 single point of a slab in our DFT code (200 atoms): 504 s on 60 vCPUs (AMD EPYC).", "r²SCAN+rVV10 single point of a slab in our DFT code, 2 runs (80 to 120 atoms): 71 to 142 s each on 16 vCPUs (AMD EPYC, Intel Xeon)."]}